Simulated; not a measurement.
{"material": "P4/mmm FePt(001) on I4/mmm K₂UO₄(001)", "family": "metals on semiconductors and insulators", "design": {"substrate": "K2UO4", "film": "FePt", "fit": 1}, "method": "Our DFT code. r²SCAN+rVV10 with PAW at 480 eV and a dipole correction, on two stoichiometric slabs that meet at one interface, in vacuum. A metal's slab is about 12 Å thick, and another's about 18 to 22 Å, or less in the densest crystals. The learned potential PET-MAD, with D3, thins the strained film, relaxes each slab's far face, and searches the placings of a few stored endings. It moves a magnetic metal, and some other magnets, only as a whole, and those thin as a usual metal does. For up to three pairs of endings, DFT then relaxes up to 6 Å on each side of the interface, with the rest of the film rigid, and the same atoms of each slab alone. The values are those of the pair with the highest work of separation less the cost of its two cuts, which is the potential's less what the bare slabs gain in DFT. Band edges are the unstrained bulk crystals' in HSE06, plus spin–orbit shifts from r²SCAN in VASP where an element is as heavy as Cu (in a magnet, only with Se, Br, Te or I). They are lined up by the atoms' potentials in each slab's middle, and followed to the interface along any field there. Where a metal's carriers enter r²SCAN's own bands, they are read just behind the relaxed atoms. The crystals were relaxed once beforehand in VASP's r²SCAN+rVV10, and PET-MAD ranked their faces.", "check_against_measurements": {"summary": "The barriers were compared with published measurements on 249 pairs, whatever face was measured and with a pair's two barriers related by its measured gap, and were 0.45 eV off for electrons and 0.53 for holes (root mean square), with the largest misses on wide gaps. Their differences between two substrates under one metal beat predicting none, though for electrons only narrowly without the gaps of over 5 eV, but those between two metals on one substrate didn't: they were 0.44 eV off against 0.38, though 70% of those measured at 0.2 eV or more had the right sign. The works were compared with those of 62 pairs, mostly from liquid drops on ceramics or glass and then raised by 28% (the median by which the solid metals' calculated surface energies exceed their liquids' measured surface tensions), and were 0.76 J/m² too high on average, most of all on nitrides, SiC and diamond, and their differences were worse than predicting none (1.04 against 0.54 J/m²). The dipole is unchecked. Where two metals' barriers were calculated to differ by 0.65 eV or more, the measured difference was typically a third of that, so a ranking of metals is the calculation's, and may not hold in real contacts. The 25 electron barriers that were calculated at 0.6 eV or less, with 1.5 eV or more for holes, were 0.5 eV too low on average. About a fifth of the library was added after this comparison: most of its magnets, ordered alloys and semimetals, every crystal of over 24 atoms, and those with Pr, Nd or a noble gas. Eleven electron barriers with those metals, seven of them Cr's, were then 0.77 eV off, or 0.43 without Cr on BN, which was 2.2 eV too low. Three more were stopped unfinished.", "properties": {"electron barrier": {"bar": "missed, with an error in a change of substrate of 0.63 eV, against a bar of 0.40 and 1.31 for predicting no change", "least_change_taken_as_resolved": "0.65 eV"}, "hole barrier": {"bar": "missed, with an error in a change of substrate of 0.80 eV, against a bar of 0.40 and 1.71 for predicting no change", "least_change_taken_as_resolved": "0.8 eV"}}, "failed": {"a barrier's change between two metals on one substrate": "an error of 0.44 eV, against a bar of 0.40 and 0.38 for predicting no change", "work of separation": "an error in a change of 1.04 J/m², against a bar of 0.45 and 0.54 for predicting no change"}}, "known_limit": "Against measurements of liquid metals on crystals with a gap, this method's works of separation did worse than predicting no change. They are those of ideal, clean faces, and can be many times the measured ones, above all on diamond, SiC and nitrides.", "no_result": "The electrons did not reach self-consistency.", "run_times": ["structure search with the learned potential PET-MAD and D3 (82 atoms): 153 s on 16 vCPUs (AMD EPYC).", "r²SCAN+rVV10 potentials and edges of a bulk crystal in our DFT code (7 atoms): 7 s on 16 vCPUs (AMD EPYC).", "HSE06 band edges of a bulk crystal in our DFT code (7 atoms): 39 s on 16 vCPUs (AMD EPYC).", "r²SCAN+rVV10 relaxation of a slab in our DFT code, 2 runs (40 atoms): 223 to 363 s each on 16 vCPUs (Intel Xeon).", "r²SCAN+rVV10 relaxation of a slab in our DFT code, 4 runs (42 to 82 atoms): 273 to 6,183 s each on 16 vCPUs (Intel Xeon).", "r²SCAN+rVV10 single point of a slab in our DFT code, 2 runs (42 to 82 atoms): 124 to 7,191 s each on 16 vCPUs (AMD EPYC, Intel Xeon).", "r²SCAN+rVV10 single point of a slab in our DFT code, 2 runs (40 atoms): 131 to 341 s each on 16 vCPUs (Intel Xeon)."]}